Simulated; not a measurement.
{"material": "Fm-3m CaO(100) on R-3m KBiS₂(11-20)", "family": "junctions of semiconductors and insulators", "design": {"substrate": "KBiS2", "film": "CaO", "fit": 1}, "method": "One abrupt interface between two stoichiometric slabs in vacuum, at 0 K, with the film strained to the substrate. Indices are on the axes of each space group's standard setting. Each crystal was relaxed beforehand in r²SCAN+rVV10 in VASP. The learned potential PET-MAD ranked its faces and endings, and with D3 chose the arrangement, and but for magnetic metals and some other magnets set the film's thinning and inner displacements and each slab's far face, which DFT holds as they are. r²SCAN+rVV10 in our DFT code (PAW, 480 eV, dipole correction) relaxed up to 6 Å on each side of the interface, and the same atoms of each slab alone, for up to three pairs of endings. The values are those of the pair with the highest work of separation less the cost of its two cuts, which is the potential's less what the bare slabs gain in DFT. Band edges are those of the unstrained bulk crystals in HSE06, plus any spin–orbit shift, lined up by the atoms' potentials in each slab's middle, and followed to the interface along any field there. The spin–orbit shifts of KBiS₂ are HSE06's own, on that build. They're how far the whole zone's edges move, against the mean potential, when the coupling is turned on.", "check_against_measurements": {"summary": "The valence offsets were compared with published measurements on 103 pairs, whatever face was measured, and the conduction offsets on 40, many of them derived from measured gaps. They were 0.91 and 0.93 eV off (root mean square). Half of the valence offsets were within 0.38 eV, but 19 missed by over 1 eV, and the worst by 3.9 eV. Sorted afterwards, those with a face that is said to be made neutral by a partly filled plane, or with a warning of a field, did no better than predicting no change, and those with a gap of over 6 eV were about 1.2 eV off. The work and the dipole are unchecked. About a fifth of the library was added after this comparison: most of its magnets, ordered alloys and semimetals, every crystal of over 24 atoms, and those with Pr, Nd or a noble gas.", "properties": {"valence offset": {"bar": "missed, with a mean error in a change of 0.92 eV, against a bar of 0.35 and 1.76 for predicting no change", "least_change_taken_as_resolved": "0.95 eV"}, "conduction offset": {"bar": "missed, with a mean error in a change of 0.70 eV, against a bar of 0.35 and 1.42 for predicting no change", "least_change_taken_as_resolved": "0.95 eV"}}}, "known_limit": "Our DFT code often warns that a k-mesh, which is shifted off Γ, lacks the crystal's symmetry. For 107 bulk crystals with that warning, the HSE06 gaps were within 0.1 eV of VASP's. Its effect on the slabs is untested.", "warnings": ["Nothing tests how far the two crystals would react in time, or whether this interface could be grown. Other faces, endings or oxygen contents can give very different values."], "caution": "Some of these results are doubtful; see the notes after them.", "substrate": {"formula": "KBiS2", "space_group": "R-3m", "lattice_lengths_A": [4.108, 4.108, 22.064], "face": "(11-20)", "cells_in_the_ending": 1, "outer_planes_before_relaxing": "KBiS₂, KBiS₂ at 2.1 Å", "on_the_relaxed_bare_face": "each element's outermost atom lies at a depth of 0.0 Å for K, 0.3 Å for S and 0.5 Å for Bi", "hse06_gap_eV": 1.55, "r2scan_rvv10_gap_without_spin_orbit_coupling_eV": 1.78, "spin_orbit_coupling_included": true, "bare_ionisation_energy_eV": 5.16, "bare_electron_affinity_eV": 3.61}, "film": {"formula": "CaO", "space_group": "Fm-3m", "lattice_lengths_A": [4.793, 4.793, 4.793], "face": "(100)", "cells_in_the_ending": 1, "outer_planes_before_relaxing": "CaO, CaO at 2.4 Å", "on_the_relaxed_bare_face": "each element's outermost atom lies at a depth of 0.0 Å for Ca and 0.0 Å for O", "note": "The lattice lengths are the unstrained crystal's, and the bare levels the strained film's.", "hse06_gap_eV": 5.31, "r2scan_rvv10_gap_without_spin_orbit_coupling_eV": 4.16, "spin_orbit_coupling_included": false, "bare_ionisation_energy_eV": 5.24, "bare_electron_affinity_eV": -0.07}, "fit": "9 cells of CaO(100) on 2 of KBiS₂(11-20), with [01-3] along [1-10-1], in 104.7 Å² and 216 atoms; the film is strained by +2.3% and −1.0% in the plane and +0.0% along its normal", "values": {"valence_offset_eV": -0.24, "conduction_offset_eV": 3.53, "work_of_separation_J_per_m2": 0.44, "shortest_distance_across_A": 2.94, "interface_dipole_eV": -0.15, "alignment": "straddling (type I), with the lower conduction edge in KBiS₂ and the higher valence edge in KBiS₂"}, "standard_errors": {}, "definitions": {"valence_offset_eV": "The film's valence edge less the substrate's.", "conduction_offset_eV": "The film's conduction edge less the substrate's.", "work_of_separation_J_per_m2": "The energy to part the interface into two relaxed slabs, with the film still strained.", "shortest_distance_across_A": "The shortest distance between an atom of the substrate and one of the film.", "interface_dipole_eV": "How far joining raises the film's levels against the substrate's, from where a common vacuum level puts them."}, "search": ["the learned potential PET-MAD, with D3's dispersion, relaxed 32 placings, and has a work of separation of 0.52 J/m² for this one", "KBiS₂ ends, before relaxing and in one cell of its face, in KBiS₂, KBiS₂ at 2.1 Å", "CaO ends, before relaxing and in one cell of its face, in CaO, CaO at 2.4 Å"], "other_endings": [], "bonding": "shortest distance across 2.94 Å (O–Bi, the film's atom first); contacts within 1.17 times their covalent radii and 0.7 Å of both atoms' shortest: Ca–S 3.8 per nm² at 3.06–3.20 Å, O–K 3.8 per nm² at 3.10–3.14 Å, Ca–K 3.8 per nm² at 3.25–3.28 Å, Ca–Bi 1.9 per nm² at 3.33 Å", "structure": {"cell_A": [[2.372, 7.355, 0.0], [-11.858, 7.355, 0.0], [0.0, 0.0, 50.4]], "symbols": "K Bi S S K Bi S S K Bi S S K Bi S S K Bi S S K Bi S S K Bi S S K Bi S S K Bi S S K Bi S S K Bi S S K Bi S S K Bi S S K Bi S S K Bi S S K Bi S S K Bi S S K Bi S S Ca O Ca O Ca O Ca O Ca O Ca O Ca O Ca O Ca O Ca O Ca O Ca O Ca O Ca O Ca O Ca O Ca O Ca O Ca O Ca O Ca O Ca O Ca O Ca O Ca O Ca O Ca O Ca O Ca O Ca O Ca O Ca O Ca O Ca O Ca O Ca O Ca O Ca O Ca O Ca O Ca O Ca O Ca O Ca O Ca O Ca O Ca O Ca O Ca O Ca O Ca O Ca O Ca O Ca O Ca O Ca O Ca O Ca O Ca O Ca O Ca O Ca O Ca O Ca O Ca O Ca O Ca O Ca O Ca O Ca O Ca O Ca O", "substrate_atoms": 72, "positions_from_the_learned_potential_A": [[-4.74, 7.35, 7.12], [-2.38, 3.68, 7.59], [-2.34, 9.48, 7.41], [-0.03, 5.24, 7.41], [-1.19, 7.36, 9.4], [-5.94, 3.68, 9.16], [-1.22, 2.1, 9.28], [-3.52, 5.26, 9.28], [-4.74, 7.35, 11.41], [-2.37, 3.68, 11.6], [-2.34, 9.45, 11.55], [-0.03, 5.26, 11.55], [-1.19, 7.35, 13.51], [-3.56, 11.03, 13.51], [-1.19, 2.1, 13.51], [-3.56, 5.25, 13.51], [-4.74, 7.35, 15.57], [-2.37, 3.68, 15.57], [-2.37, 9.46, 15.57], [0.0, 5.25, 15.57], [-1.19, 7.35, 17.62], [-3.56, 11.03, 17.62], [-1.19, 2.1, 17.62], [-3.56, 5.25, 17.62], [-4.74, 7.35, 19.74], [-2.49, 3.62, 19.56], [-2.32, 9.44, 19.62], [0.02, 5.26, 19.69], [-1.22, 7.43, 21.8], [-3.56, 11.03, 22.2], [-1.18, 2.1, 21.85], [-3.49, 5.23, 21.84], [-4.76, 7.36, 23.86], [-2.12, 3.81, 23.58], [-2.4, 9.45, 23.87], [-0.01, 5.27, 23.7], [-11.85, 7.35, 7.12], [-7.12, 11.03, 7.59], [-9.46, 9.48, 7.41], [-7.15, 5.24, 7.41], [-8.3, 7.36, 9.4], [1.18, 3.68, 9.16], [-5.96, 9.46, 9.28], [-8.27, 12.61, 9.28], [-11.85, 7.35, 11.41], [-7.12, 11.03, 11.6], [-9.46, 9.45, 11.55], [-7.14, 5.26, 11.55], [-8.3, 7.35, 13.51], [-10.67, 11.03, 13.51], [-5.93, 9.46, 13.51], [-8.3, 12.61, 13.51], [-9.49, 14.71, 15.57], [-7.12, 11.03, 15.57], [-9.49, 9.46, 15.57], [-7.12, 5.25, 15.57], [-8.3, 7.35, 17.62], [-10.67, 11.03, 17.62], [-5.93, 9.46, 17.62], [-8.3, 12.61, 17.62], [-9.48, 14.7, 19.69], [-6.99, 11.09, 19.56], [-9.51, 9.45, 19.69], [-7.17, 5.27, 19.62], [-8.27, 7.27, 21.79], [-10.67, 11.03, 21.64], [-6.0, 9.48, 21.83], [-8.31, 12.6, 21.85], [2.36, 7.34, 23.91], [-7.37, 10.89, 23.59], [-9.49, 9.43, 23.71], [-7.09, 5.25, 23.88], [-1.18, 3.65, 43.28], [-1.18, 1.2, 43.25], [-1.18, 1.21, 40.93], [-1.18, 3.66, 40.92], [-1.18, 3.66, 38.54], [-1.18, 1.2, 38.54], [-1.18, 1.2, 36.15], [-1.18, 3.66, 36.15], [-1.18, 3.66, 33.75], [-1.18, 1.2, 33.75], [-1.18, 1.2, 31.35], [-1.18, 3.66, 31.35], [-1.18, 3.68, 28.94], [-1.18, 1.22, 29.01], [-1.21, 1.21, 26.74], [-1.22, 3.62, 26.58], [-3.55, 6.11, 43.28], [-3.55, 3.65, 43.25], [-3.55, 3.66, 40.93], [-3.55, 6.11, 40.92], [-3.55, 6.11, 38.54], [-3.55, 3.66, 38.54], [-3.55, 3.66, 36.15], [-3.55, 6.11, 36.15], [-3.55, 6.11, 33.75], [-3.55, 3.66, 33.75], [-3.55, 3.66, 31.35], [-3.55, 6.11, 31.35], [-3.55, 6.11, 28.92], [-3.54, 3.66, 28.98], [-3.63, 3.61, 26.6], [-3.57, 6.11, 26.53], [-1.18, 8.56, 43.28], [-1.18, 6.1, 43.25], [-1.18, 6.11, 40.93], [-1.18, 8.56, 40.92], [-1.18, 8.56, 38.54], [-1.18, 6.11, 38.54], [-1.18, 6.11, 36.15], [-1.18, 8.56, 36.15], [-1.18, 8.56, 33.75], [-1.18, 6.11, 33.75], [-1.18, 6.11, 31.35], [-1.18, 8.56, 31.35], [-1.19, 8.55, 29.0], [-1.18, 6.09, 28.96], [-1.15, 6.14, 26.52], [-1.15, 8.52, 26.75], [-5.92, 8.56, 43.28], [-5.92, 6.1, 43.25], [-5.92, 6.11, 40.93], [-5.92, 8.56, 40.92], [-5.92, 8.56, 38.54], [-5.92, 6.11, 38.54], [-5.92, 6.11, 36.15], [-5.92, 8.56, 36.15], [-5.92, 8.56, 33.75], [-5.92, 6.11, 33.75], [-5.92, 6.11, 31.35], [-5.92, 8.56, 31.35], [-5.92, 8.56, 28.92], [-5.92, 6.13, 28.99], [-5.97, 6.04, 26.59], [-5.91, 8.55, 26.52], [-3.55, 11.01, 43.28], [-3.55, 8.56, 43.25], [-3.55, 8.56, 40.93], [-3.55, 11.01, 40.92], [-3.55, 11.01, 38.54], [-3.55, 8.56, 38.54], [-3.55, 8.56, 36.15], [-3.55, 11.01, 36.15], [-3.55, 11.01, 33.75], [-3.55, 8.56, 33.75], [-3.55, 8.56, 31.35], [-3.55, 11.01, 31.35], [-3.55, 11.01, 29.02], [-3.56, 8.54, 28.99], [-3.5, 8.62, 26.6], [-3.55, 11.01, 26.81], [-8.29, 11.01, 43.28], [-8.29, 8.56, 43.25], [-8.29, 8.56, 40.93], [-8.29, 11.01, 40.92], [-8.29, 11.01, 38.54], [-8.29, 8.56, 38.54], [-8.29, 8.56, 36.15], [-8.29, 11.01, 36.15], [-8.29, 11.01, 33.75], [-8.29, 8.56, 33.75], [-8.29, 8.56, 31.35], [-8.29, 11.01, 31.35], [-8.3, 10.99, 28.93], [-8.29, 8.58, 28.95], [-8.32, 8.53, 26.52], [-8.26, 11.05, 26.57], [-8.29, 6.11, 43.28], [-5.92, 11.01, 43.25], [-5.92, 11.01, 40.93], [-8.29, 6.11, 40.92], [-8.29, 6.11, 38.54], [-5.92, 11.01, 38.54], [-5.92, 11.01, 36.15], [-8.29, 6.11, 36.15], [-8.29, 6.11, 33.75], [-5.92, 11.01, 33.75], [-5.92, 11.01, 31.35], [-8.29, 6.11, 31.35], [-8.28, 6.12, 29.0], [-5.93, 11.0, 28.98], [-5.84, 11.06, 26.6], [-8.33, 6.15, 26.75], [1.19, 6.11, 43.28], [-10.67, 11.01, 43.25], [-10.66, 11.01, 40.93], [1.19, 6.11, 40.92], [1.19, 6.11, 38.54], [-10.67, 11.01, 38.54], [-10.67, 11.01, 36.15], [1.19, 6.11, 36.15], [1.19, 6.11, 33.75], [-10.67, 11.01, 33.75], [-10.67, 11.01, 31.35], [1.19, 6.11, 31.35], [1.19, 6.07, 28.96], [-10.67, 11.01, 28.93], [-10.67, 11.01, 26.37], [1.25, 6.16, 26.65], [-10.66, 8.56, 43.28], [-8.29, 13.46, 43.25], [-8.29, 13.46, 40.93], [-10.67, 8.56, 40.92], [-10.67, 8.56, 38.54], [-8.29, 13.46, 38.54], [-8.29, 13.46, 36.15], [-10.67, 8.56, 36.15], [-10.67, 8.56, 33.75], [-8.29, 13.46, 33.75], [-8.29, 13.46, 31.35], [-10.67, 8.56, 31.35], [-10.66, 8.59, 28.96], [-8.3, 13.45, 29.01], [-8.26, 13.46, 26.74], [-10.72, 8.51, 26.65]], "relaxed_positions_A": [[-4.74, 7.35, 7.12], [-2.38, 3.68, 7.59], [-2.34, 9.48, 7.41], [-0.03, 5.24, 7.41], [-1.19, 7.36, 9.4], [-5.94, 3.68, 9.16], [-1.22, 2.1, 9.28], [-3.52, 5.26, 9.28], [-4.74, 7.35, 11.41], [-2.37, 3.68, 11.6], [-2.34, 9.45, 11.55], [-0.03, 5.26, 11.55], [-1.19, 7.35, 13.51], [-3.56, 11.03, 13.51], [-1.19, 2.1, 13.51], [-3.56, 5.25, 13.51], [-4.74, 7.35, 15.57], [-2.37, 3.68, 15.57], [-2.37, 9.46, 15.57], [0.0, 5.25, 15.57], [-1.19, 7.35, 17.62], [-3.56, 11.03, 17.62], [-1.19, 2.1, 17.62], [-3.56, 5.25, 17.62], [-4.74, 7.35, 19.76], [-2.48, 3.64, 19.59], [-2.32, 9.44, 19.58], [0.03, 5.26, 19.65], [-1.22, 7.42, 21.77], [-3.56, 11.03, 22.18], [-1.18, 2.1, 21.84], [-3.48, 5.23, 21.83], [-4.75, 7.36, 23.85], [-2.11, 3.8, 23.63], [-2.38, 9.46, 23.84], [0.0, 5.27, 23.65], [-11.85, 7.35, 7.12], [-7.12, 11.03, 7.59], [-9.46, 9.48, 7.41], [-7.15, 5.24, 7.41], [-8.3, 7.36, 9.4], [1.18, 3.68, 9.16], [-5.96, 9.46, 9.28], [-8.27, 12.61, 9.28], [-11.85, 7.35, 11.41], [-7.12, 11.03, 11.6], [-9.46, 9.45, 11.55], [-7.14, 5.26, 11.55], [-8.3, 7.35, 13.51], [-10.67, 11.03, 13.51], [-5.93, 9.46, 13.51], [-8.3, 12.61, 13.51], [-9.49, 14.71, 15.57], [-7.12, 11.03, 15.57], [-9.49, 9.46, 15.57], [-7.12, 5.25, 15.57], [-8.3, 7.35, 17.62], [-10.67, 11.03, 17.62], [-5.93, 9.46, 17.62], [-8.3, 12.61, 17.62], [-9.48, 14.71, 19.7], [-7.0, 11.07, 19.59], [-9.51, 9.45, 19.65], [-7.17, 5.26, 19.58], [-8.27, 7.28, 21.78], [-10.67, 11.03, 21.64], [-6.01, 9.48, 21.83], [-8.32, 12.6, 21.85], [2.37, 7.35, 23.92], [-7.38, 10.9, 23.64], [-9.5, 9.43, 23.66], [-7.11, 5.24, 23.85], [-1.18, 3.66, 43.25], [-1.18, 1.2, 43.22], [-1.18, 1.21, 40.89], [-1.18, 3.66, 40.88], [-1.18, 3.66, 38.51], [-1.18, 1.21, 38.51], [-1.18, 1.21, 36.11], [-1.18, 3.66, 36.11], [-1.18, 3.66, 33.71], [-1.18, 1.21, 33.71], [-1.18, 1.21, 31.32], [-1.18, 3.66, 31.32], [-1.18, 3.68, 28.91], [-1.17, 1.22, 28.96], [-1.21, 1.21, 26.7], [-1.23, 3.61, 26.45], [-3.55, 6.11, 43.25], [-3.55, 3.65, 43.22], [-3.55, 3.66, 40.89], [-3.55, 6.11, 40.88], [-3.55, 6.11, 38.51], [-3.55, 3.66, 38.51], [-3.55, 3.66, 36.11], [-3.55, 6.11, 36.11], [-3.55, 6.11, 33.71], [-3.55, 3.66, 33.71], [-3.55, 3.66, 31.32], [-3.55, 6.11, 31.32], [-3.55, 6.11, 28.9], [-3.54, 3.67, 28.93], [-3.64, 3.61, 26.58], [-3.57, 6.11, 26.47], [-1.18, 8.56, 43.25], [-1.18, 6.11, 43.22], [-1.18, 6.11, 40.89], [-1.18, 8.56, 40.88], [-1.18, 8.56, 38.51], [-1.18, 6.11, 38.51], [-1.18, 6.11, 36.11], [-1.18, 8.56, 36.11], [-1.18, 8.56, 33.71], [-1.18, 6.11, 33.71], [-1.18, 6.11, 31.32], [-1.18, 8.56, 31.32], [-1.19, 8.55, 28.97], [-1.18, 6.08, 28.9], [-1.16, 6.15, 26.49], [-1.15, 8.52, 26.71], [-5.92, 8.56, 43.25], [-5.92, 6.11, 43.22], [-5.92, 6.11, 40.89], [-5.92, 8.56, 40.88], [-5.92, 8.56, 38.51], [-5.92, 6.11, 38.51], [-5.92, 6.11, 36.11], [-5.92, 8.56, 36.11], [-5.92, 8.56, 33.71], [-5.92, 6.11, 33.71], [-5.92, 6.11, 31.32], [-5.92, 8.56, 31.32], [-5.92, 8.56, 28.9], [-5.91, 6.13, 28.94], [-5.97, 6.04, 26.57], [-5.9, 8.56, 26.47], [-3.55, 11.01, 43.25], [-3.55, 8.56, 43.22], [-3.55, 8.56, 40.89], [-3.55, 11.01, 40.88], [-3.55, 11.01, 38.51], [-3.55, 8.56, 38.51], [-3.55, 8.56, 36.11], [-3.55, 11.01, 36.11], [-3.55, 11.01, 33.71], [-3.55, 8.56, 33.71], [-3.55, 8.56, 31.32], [-3.55, 11.01, 31.32], [-3.55, 11.01, 28.99], [-3.56, 8.54, 28.94], [-3.5, 8.63, 26.57], [-3.55, 11.01, 26.78], [-8.29, 11.01, 43.25], [-8.29, 8.56, 43.22], [-8.29, 8.56, 40.89], [-8.29, 11.01, 40.88], [-8.29, 11.01, 38.51], [-8.29, 8.56, 38.51], [-8.29, 8.56, 36.11], [-8.29, 11.01, 36.11], [-8.29, 11.01, 33.71], [-8.29, 8.56, 33.71], [-8.29, 8.56, 31.32], [-8.29, 11.01, 31.32], [-8.29, 10.99, 28.91], [-8.29, 8.59, 28.9], [-8.31, 8.52, 26.49], [-8.24, 11.06, 26.44], [-8.29, 6.11, 43.25], [-5.92, 11.01, 43.22], [-5.92, 11.01, 40.89], [-8.29, 6.11, 40.88], [-8.29, 6.11, 38.51], [-5.92, 11.01, 38.51], [-5.92, 11.01, 36.11], [-8.29, 6.11, 36.11], [-8.29, 6.11, 33.71], [-5.92, 11.01, 33.71], [-5.92, 11.01, 31.32], [-8.29, 6.11, 31.32], [-8.28, 6.12, 28.97], [-5.94, 11.01, 28.93], [-5.83, 11.06, 26.58], [-8.32, 6.15, 26.71], [1.19, 6.11, 43.25], [-10.67, 11.01, 43.22], [-10.66, 11.01, 40.89], [1.19, 6.11, 40.88], [1.19, 6.11, 38.51], [-10.66, 11.01, 38.51], [-10.66, 11.01, 36.11], [1.19, 6.11, 36.11], [1.19, 6.11, 33.71], [-10.66, 11.01, 33.71], [-10.66, 11.01, 31.32], [1.19, 6.11, 31.32], [1.19, 6.08, 28.93], [-10.66, 11.01, 28.86], [-10.67, 11.01, 26.33], [1.25, 6.16, 26.6], [-10.66, 8.56, 43.25], [-8.29, 13.46, 43.22], [-8.29, 13.47, 40.89], [-10.67, 8.56, 40.88], [-10.66, 8.56, 38.51], [-8.29, 13.46, 38.51], [-8.29, 13.46, 36.11], [-10.66, 8.56, 36.11], [-10.66, 8.56, 33.71], [-8.29, 13.46, 33.71], [-8.29, 13.46, 31.32], [-10.66, 8.56, 31.32], [-10.66, 8.59, 28.93], [-8.3, 13.45, 28.96], [-8.26, 13.47, 26.7], [-10.72, 8.51, 26.6]], "largest_force_eV_per_A": 0.029}, "notes_on_the_results": {"warnings": ["The comparison with measurements had no search of the whole zone, and took every spin–orbit shift from r²SCAN, so it doesn't test how the edges of KBiS₂ are found here."]}, "run_times": ["structure search with the learned potential PET-MAD and D3 (216 atoms): 232 s on 16 vCPUs (AMD EPYC).", "r²SCAN+rVV10 potentials and edges of a bulk crystal in our DFT code, 2 runs (2 to 4 atoms): 4 to 5 s each on 16 vCPUs (AMD EPYC).", "HSE06 band edges of a bulk crystal in our DFT code, 2 runs (2 to 4 atoms): 7 to 9 s each on 16 vCPUs (AMD EPYC).", "r²SCAN+rVV10 relaxation of a slab in our DFT code, 3 runs (72 to 216 atoms): 40 to 1,936 s each on 16 vCPUs (Intel Xeon).", "r²SCAN+rVV10 single point of a slab in our DFT code, 3 runs (72 to 216 atoms): 70 to 674 s each on 16 vCPUs (Intel Xeon).", "HSE06 band edges of KBiS₂, at listed points and over the zone, in our DFT code (4 atoms): 15 s on 16 vCPUs (AMD EPYC).", "HSE06 band edges of KBiS₂ over the zone, without and with spin–orbit coupling, each started from r²SCAN, in our DFT code (4 atoms): 42 s on 16 vCPUs (Intel Xeon).", "HSE06 band edges of CaO, at listed points and over the zone, in our DFT code (2 atoms): 11 s on 16 vCPUs (AMD EPYC)."]}